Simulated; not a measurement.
{"formula": "CsAl2P5O16", "space_group": "Pc", "property": "orbital make-up of the electronic states", "method": {"name": "r²SCAN, with Löwdin's projections of the states", "program": "our DFT code", "known_error": "In our tests on 61 crystals, our DFT code and VASP agreed within 0.05 eV on a centre and 1 point on a share nine times in ten, but another choice of orbitals often changes a share by 10 to 60% of itself, and typically moves a centre by 0.1 eV, or by 0.3 for an early metal's d and 0.7 for a metal's p."}, "notes": ["Our DFT code projects the states on free atoms' orbitals, made orthogonal by Löwdin's method, and our own script averages over energy, so counts and shares are approximate.", "A shell's centre is the mean energy of the middle 80% of its filled states, over all its element's atoms, and its marks are the means around their 10% and 90% points. Its count includes its share of the bonds, so a formally empty shell has one too.", "What a shell has below the lowest energy that is counted, as in the 2s bands of N, O and F, is left out, so its count can be short.", "Energies are from the valence-band top, and states are counted down to −12 eV, or −17 for Cs 5p. A shell may have gaps between its marks, so its centre is a mean and needn't be a level. Weight in a distant band can pull a mark far out, and the centre too.", "The shares of the highest filled and the lowest empty state are means over any states that are degenerate with them. Those within 0.3 eV can differ, since a flatter band nearby can outweigh that state.", "The empty d shell of Cs isn't projected on, so the other atoms' shares take in part of that weight.", "These states are calculated without spin–orbit coupling, which would split Cs 5p.", "The remaining notes are on the crystal's structure and ground state.", "The gap in r²SCAN is typically 20 to 30% too narrow, by our tests."], "caution": "Some of these results are doubtful; see the notes after them.", "values": {"filled_shells": {"Cs 5p": {"electrons_per_atom": 6.0, "centre_eV": -5.53, "lower_mark_eV": -5.9, "upper_mark_eV": -4.4}, "Al 3p": {"electrons_per_atom": 0.8, "centre_eV": -5.61, "lower_mark_eV": -7.7, "upper_mark_eV": -2.8}, "P 3p": {"electrons_per_atom": 1.1, "centre_eV": -5.86, "lower_mark_eV": -9.5, "upper_mark_eV": -2.3}, "O 2p": {"electrons_per_atom": 5.0, "centre_eV": -3.22, "lower_mark_eV": -7.4, "upper_mark_eV": -0.9}}, "shares_within_0.3_eV_of_the_valence_band_top_percent": {"O 2p": 98, "the rest": 1}, "shares_within_0.3_eV_of_the_conduction_band_bottom_percent": {"O 2p": 4, "Al 3p": 2, "P 3p": 1, "the rest": 92}, "shares_of_the_highest_filled_state_percent": {"O 2p": 99, "the rest": 1}, "shares_of_the_lowest_empty_state_percent": {"O 2p": 3, "Al 3p": 1, "P 3p": 1, "the rest": 95}}, "structure": {"cell": {"a": 7.421, "b": 9.138, "c": 10.114, "beta": 112.45}, "sites": [["Cs", "2a", -0.0009, 0.1967, 0.0006], ["Al", "2a", 0.0663, 0.369, 0.6098], ["Al", "2a", 0.62, 0.1392, 0.2089], ["P", "2a", 0.384, 0.1431, 0.6176], ["P", "2a", 0.4249, 0.2972, 0.8759], ["P", "2a", 0.4765, 0.4539, 0.2373], ["P", "2a", 0.717, 0.127, 0.5421], ["P", "2a", 0.8741, 0.4161, 0.2741], ["O", "2a", 0.1837, 0.2058, 0.5536], ["O", "2a", 0.2072, 0.2991, 0.8053], ["O", "2a", 0.2993, 0.4817, 0.625], ["O", "2a", 0.3941, 0.0193, 0.1436], ["O", "2a", 0.4793, 0.2925, 0.2608], ["O", "2a", 0.5015, 0.1885, 0.5243], ["O", "2a", 0.5077, 0.2195, 0.7689], ["O", "2a", 0.5085, 0.4602, 0.8844], ["O", "2a", 0.5159, 0.2282, 0.0177], ["O", "2a", 0.6631, 0.5007, 0.7077], ["O", "2a", 0.6968, 0.0694, 0.3969], ["O", "2a", 0.7577, 0.0061, 0.6527], ["O", "2a", 0.8356, 0.2547, 0.2472], ["O", "2a", 0.853, 0.2548, 0.5951], ["O", "2a", 0.9562, 0.4539, 0.4309], ["O", "2a", 0.9854, 0.4748, 0.1893]], "relaxed_in": "r²SCAN", "starting_structure": "a guess, made by putting other elements into another crystal's structure, and relaxing or resizing it with learned potentials"}, "ground_state": {"method": "r²SCAN", "program": "our DFT code", "energy_above_hull_meV_per_atom": 0, "magnetic_order": "none"}, "notes_on_the_results": {"notes": ["The highest energy at which Cs 5p holds most of the states is −5.57 eV, with no empty range between that and the next filled states.", "The rest of the states lies in shells that aren't named, such as most elements' outer s, or in no orbital, as between the atoms. At the conduction-band bottom it is so large that the named shells are a poor description. Most metals' empty p shells aren't projected on, so their neighbours' counts and shares take in part of that weight."]}, "run_times": {"this_property": ["Our DFT code, r²SCAN single point with density of states (48 atoms, 36 k-points, 288-point k-mesh for the density of states): 6.0 min on 16 vCPUs (Intel Xeon)."]}}